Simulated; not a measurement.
{"material": "amorphous Si₃₆Al₂₇La₂₀Y₁₇ oxide", "family": "silicate, aluminate and oxynitride glasses", "design": {"Al": 27, "Mg": 0, "Sr": 0, "La": 20, "Y": 17, "Sc": 0, "Ta": 0, "Ti": 0, "nitrogen": 0}, "nominal_atomic_percent": {"Si": 13.43, "Al": 10.07, "La": 7.46, "Y": 6.34, "O": 62.69}, "method": "One small cell of this glass, which a learned potential quenched from the melt. r²SCAN in the DFT code relaxed the atoms without spin, in a cell whose volume the potential had set, and HSE06 was run on the result. A gap lies between a cell's highest filled and lowest empty levels at Γ, so tail and defect states count. The formation energy is from the elements' crystals and O₂ and N₂ molecules, with no correction. The quench is many orders of magnitude faster than any real melt's, and the glass has no hydrogen or pores, so a deposited film may be denser or lighter. This composition may crystallise or unmix when it is really melted.", "check_against_measurements": "None of these values has been checked against measurements.", "atoms_in_the_cell": {"Al": 9, "La": 6, "O": 52, "Si": 11, "Y": 5}, "shows_crystalline_order": false, "formation_energy_ev_per_atom": -3.315, "r2scan_gap_ev": 4.367, "hse06_gap_ev": 5.696, "relaxation": {"converged": true, "steps": 12, "energy_change_ev": -0.115, "largest_force_left_ev_per_angstrom": 0.043}, "structure_from_the_learned_potential": {"cubic_cell_side_angstrom": 10.449, "positions_angstrom": {"Al": [[4.708, 7.714, 9.92], [5.152, 8.357, 6.921], [9.95, 9.084, 8.597], [1.695, 7.048, 9.277], [8.325, 2.246, 5.855], [3.949, 8.485, 2.397], [7.932, 6.826, 9.922], [4.258, 3.436, 0.095], [1.237, 8.405, 3.6]], "La": [[9.801, 2.65, 1.92], [2.564, 0.105, 7.276], [5.716, 0.208, 10.32], [4.406, 3.851, 6.602], [3.318, 2.234, 2.951], [10.106, 5.304, 4.592]], "O": [[3.334, 8.289, 6.56], [9.515, 0.295, 9.045], [6.348, 7.191, 6.464], [8.787, 6.849, 1.058], [4.609, 1.315, 7.784], [7.889, 6.363, 4.306], [3.362, 6.742, 9.515], [5.085, 8.87, 8.609], [7.101, 0.658, 8.221], [6.374, 4.687, 5.668], [0.026, 9.407, 6.934], [0.3, 9.648, 4.352], [5.477, 8.906, 3.106], [7.557, 9.671, 0.74], [5.458, 1.814, 3.55], [3.333, 5.705, 6.256], [3.512, 6.809, 2.703], [1.005, 2.872, 3.893], [5.656, 9.939, 6.17], [2.507, 9.418, 2.822], [4.062, 8.942, 0.664], [2.919, 3.356, 9.415], [8.26, 9.122, 3.15], [8.845, 2.558, 7.519], [1.096, 8.732, 9.416], [6.287, 7.146, 0.046], [1.624, 1.971, 1.065], [4.418, 1.807, 0.788], [2.834, 2.227, 5.732], [8.635, 3.284, 4.482], [3.728, 4.373, 1.481], [5.802, 3.801, 9.815], [7.993, 2.324, 9.989], [6.551, 1.952, 6.022], [8.641, 0.507, 5.5], [0.685, 3.893, 6.318], [8.127, 5.024, 9.557], [1.278, 6.629, 7.577], [0.257, 3.134, 9.609], [7.608, 3.857, 1.503], [5.813, 5.599, 2.629], [10.33, 5.037, 2.219], [0.595, 1.22, 6.028], [0.611, 7.585, 2.16], [0.554, 6.106, 10.265], [10.106, 0.013, 1.486], [1.465, 7.193, 4.937], [4.083, 4.291, 3.959], [8.867, 7.771, 8.839], [1.918, 0.919, 9.259], [8.036, 1.142, 2.526], [8.691, 5.611, 6.601]], "Si": [[4.208, 5.358, 2.709], [2.341, 6.947, 6.329], [10.352, 6.39, 1.304], [1.67, 2.419, 9.902], [1.264, 2.629, 5.479], [8.581, 10.149, 1.916], [5.954, 0.844, 7.055], [10.137, 10.319, 5.648], [8.506, 1.463, 8.687], [7.328, 3.821, 10.364], [7.297, 6.035, 5.823]], "Y": [[1.596, 10.032, 0.703], [6.667, 0.071, 4.071], [6.606, 3.72, 3.571], [10.033, 4.75, 8.211], [7.055, 7.407, 2.407]]}}, "structure_relaxed_by_dft": {"cubic_cell_side_angstrom": 10.449, "positions_angstrom": {"Al": [[4.712, 7.721, 9.917], [5.18, 8.358, 6.935], [9.947, 9.086, 8.605], [1.701, 7.068, 9.332], [8.307, 2.26, 5.83], [3.92, 8.475, 2.371], [7.927, 6.833, 9.927], [4.287, 3.407, 0.074], [1.216, 8.382, 3.649]], "La": [[9.775, 2.579, 1.946], [2.588, 0.165, 7.237], [5.796, 0.185, 10.385], [4.418, 3.875, 6.635], [3.337, 2.293, 2.938], [10.131, 5.363, 4.512]], "O": [[3.348, 8.293, 6.608], [9.504, 0.309, 9.041], [6.361, 7.195, 6.419], [8.77, 6.809, 1.064], [4.615, 1.359, 7.768], [7.881, 6.307, 4.263], [3.365, 6.758, 9.53], [5.126, 8.865, 8.615], [7.101, 0.67, 8.223], [6.384, 4.674, 5.682], [0.034, 9.405, 6.942], [0.357, 9.698, 4.381], [5.442, 8.937, 3.09], [7.594, 9.501, 0.817], [5.477, 1.844, 3.518], [3.333, 5.712, 6.339], [3.466, 6.798, 2.652], [1.001, 2.851, 3.887], [5.645, 9.946, 6.181], [2.436, 9.347, 2.752], [4.079, 8.961, 0.653], [2.952, 3.39, 9.388], [8.263, 9.109, 3.245], [8.825, 2.575, 7.488], [1.09, 8.757, 9.457], [6.276, 7.123, 0.042], [1.599, 2.012, 1.009], [4.416, 1.775, 0.759], [2.821, 2.269, 5.735], [8.618, 3.261, 4.433], [3.78, 4.339, 1.478], [5.814, 3.81, 9.779], [8.016, 2.329, 9.977], [6.542, 1.931, 5.997], [8.656, 0.514, 5.492], [0.671, 3.936, 6.281], [8.143, 5.03, 9.535], [1.271, 6.646, 7.635], [0.289, 3.191, 9.499], [7.576, 3.828, 1.477], [5.794, 5.653, 2.619], [10.244, 4.891, 2.161], [0.589, 1.255, 6.066], [0.451, 7.344, 2.46], [0.592, 6.143, 10.355], [10.126, 10.362, 1.516], [1.481, 7.209, 5.016], [4.073, 4.319, 3.952], [8.878, 7.753, 8.835], [1.93, 0.97, 9.211], [8.004, 1.068, 2.47], [8.71, 5.637, 6.558]], "Si": [[4.207, 5.371, 2.689], [2.349, 6.959, 6.398], [10.301, 6.302, 1.354], [1.682, 2.479, 9.852], [1.247, 2.654, 5.473], [8.598, 10.066, 1.966], [5.959, 0.85, 7.06], [10.149, 10.339, 5.669], [8.514, 1.486, 8.663], [7.335, 3.829, 10.334], [7.304, 6.023, 5.793]], "Y": [[1.638, 10.121, 0.665], [6.641, 0.084, 4.084], [6.597, 3.778, 3.539], [10.037, 4.822, 8.163], [7.056, 7.449, 2.386]]}}, "run_times": ["a learned potential's quench at 7 K/ps in LAMMPS, 4 melts to a run, 4 runs (402 atoms): 3,699 to 3,747 s each on 4 vCPUs (AMD EPYC).", "a learned potential's quench of 6 small cells in LAMMPS (83 atoms): 242 s on 4 vCPUs (AMD EPYC).", "r²SCAN relaxation, 6 runs (78 to 83 atoms): 34 to 95 s each on 16 vCPUs (AMD EPYC, Intel Xeon).", "r²SCAN single point, 6 runs (78 to 83 atoms): 6 to 26 s each on 16 vCPUs (AMD EPYC, Intel Xeon).", "HSE06 single point, 6 runs (78 to 83 atoms): 15 to 66 s each on 16 vCPUs (AMD EPYC, Intel Xeon)."]}